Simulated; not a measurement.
{"title": "Electromigration barriers: the Ca interstitial in CaSi", "crystal": {"formula": "CaSi", "structure": "CrB type", "space group": "Cmcm (63)", "r²SCAN conventional cell's edges in Å, and its angles": [4.544, 10.696, 3.901, 90.0, 90.0, 90.0]}, "method": "Plane-wave PAW DFT in our DFT code, in a periodic cell of 96 sites, at the perfect crystal's lattice at 0 K, with no spin–orbit coupling or zero-point energy. The learned potential PET-MAD proposed the starting structures, and gives none of the values. Structures and vibrations are r²SCAN's, without spin, with 0.25 eV of Gaussian smearing and k-points about 0.22 Å⁻¹ apart. Energies are single points on an interpolated mesh that is three times as fine, extrapolated from 0.15 eV of smearing to none, each with a search for lower electronic and magnetic states at 0.40 Å⁻¹. PBEsol and RPBE take those structures, scaled to their own volumes of the crystal. The smooth cutoff's middle is 360 eV in r²SCAN and 360 eV in the others. Each energy is corrected to zero pressure, by r²SCAN's stress and bulk modulus. The vibrations of the saddle of hop 4, the saddle of hop 5 and the saddle of hop 7 were run separately, in 15 minutes on an H100, and aren't among its listed runs.", "lab_check": "This method missed its lab check. The main method differed from the measured values of 12 energies of vacancies' formation and migration by 12% on average; 5 elements' activation energies of self-diffusion by 3% on average; 5 elements' diffusion coefficients at high temperatures by a factor of 6.9 on average (all too low); 7 tracers' activation energies in compounds by 27% on average (5 too high); and 4 tracers' diffusion coefficients in compounds by a factor of 110 on average (all too low). Those are in Al, Co, Cu, Mo, MoSi2, Ni2Si, Ni3Al, NiAl, TiAl and W, and we found no firm value for Ru, Rh or Ir. Only the compounds' tracers were outside our limits. Compounds were taken as exactly stoichiometric, though a slight excess of one element can move their energies by more than these misses.", "our_tests": "In r²SCAN, in five or six crystals of high symmetry, cells of over twice the size moved 24 single defects' formation energies by 2% on average (0.13 eV at most), and 10 vacancies' barriers by 2% (0.08 eV). One of those cells' 9 searches for an interstitial missed its lowest form, by 0.2 eV. Denser k-points moved such energies by under 1% on average, and prefactors by up to threefold. A second search, on another potential, repeated 20 of 20 defects' barriers, and VASP's single points differed on 13 by under 1% on average (0.04 eV at most). A search can still miss a lower form or route. ", "about": "As this defect travels it carries 1 Ca atom with it. A migration barrier is the highest saddle of the lowest route found on which the defect advances without end, over the lowest form that has the same atoms, which needn't lie on that route. How much it carries depends on its number too, so the activation energy adds its formation energy, with atoms taken from or given to the bulk. That is an effective energy at 300 °C, with the chemical potentials that the bulk's single defects set at the exact composition. Rates are from classical harmonic transition-state theory, with the forms in equilibrium with each other, and are poor for barriers under about 0.15 eV. All methods use r²SCAN's vibrations of all the free atoms, in which any mode under 1.0 THz counts as that, but for a saddle's unstable one. Diffusion is that of a walk on the listed hops. A hop with no prefactor of its own takes that of r²SCAN's limiting one, and a form with no vibrations of its own takes the entropy of r²SCAN's lowest. The walk's count of parallel paths can be threefold off. The temperatures stand for a working chip, an accelerated test and the hottest step in making its wiring, at zero pressure. The current's force isn't calculated here. Lengths are in Å, volumes in Å³, charges in e and moments in μB. Bader charges are rough, and are left out where the program found their basins unstable.", "search": {"about": "The potential tried the extra atom's hops, alone and in exchange with a neighbour. The defect could have at most two further misplaced atoms or empty sites, within about 5 Å. It sought no saddle over 7 eV. r²SCAN screened the likely hops by single points, and refined the lowest routes by climbing-image elastic bands.", "on the potential": {"forms": 10, "elastic bands": 504}, "in r²SCAN": {"single points": 21, "relaxations": 7, "elastic bands": 10}}, "effective formation energy of its lowest form, eV": {"r²SCAN": 3.86, "PBEsol": 3.49, "RPBE": 3.74, "spread": "0.36 eV, or 10% of their mean size"}, "supercell": [[-9.0873, -10.6957, 0.0], [9.0873, -10.6957, 0.0], [-9.0873, 0.0, 11.703]], "perfect crystal, in r²SCAN": {"Si": {"mean Bader charge": -1.33, "mean Bader volume": 32.3}, "Ca": {"mean Bader charge": 1.33, "mean Bader volume": 15.1}}, "forms, with energies over each method's lowest": [{"form": 1, "energy, eV": {"r²SCAN": 0.0, "PBEsol": 0.0, "RPBE": 0.0}, "in r²SCAN": {"parts": [{"part": "Ca interstitial", "neighbours": {"Si": "2 at 2.73, 2 at 2.98, 1 at 3.22", "Ca": "2 at 2.75, 2 at 2.83"}, "Bader charge": 0.99, "Bader volume": 13.9}], "structure": {"elements, in order": "Si48Ca49", "positions": [[-11.2925, -10.0081, 10.7092], [-11.3464, -11.4433, 8.7602], [-6.8155, -9.9374, 6.8106], [-6.8154, -11.4378, 4.8874], [-6.8154, -9.9577, 10.7246], [-6.8153, -11.4093, 8.7631], [-4.5353, -4.5751, 6.865], [-4.5182, -6.0475, 4.9338], [-4.5351, -4.614, 10.7436], [-4.5364, -6.0714, 8.7909], [-4.5352, -15.2709, 6.7885], [-4.5365, -16.7672, 4.8625], [-4.5424, -15.3094, 10.7124], [-4.5183, -16.7432, 8.7197], [-2.2051, -10.0082, 2.9443], [-2.2014, -11.4962, 0.9752], [-2.2717, -9.9492, 6.8265], [-2.2592, -11.4432, 4.8932], [-2.3384, -10.0079, 10.7088], [-2.284, -11.4432, 8.7599], [-0.0086, -4.614, 2.9097], [-0.0113, -6.0914, 0.9752], [-9.0956, -15.2709, 6.7887], [-0.0071, -6.0714, 4.8625], [-9.0885, -15.3092, 10.7126], [-9.1127, -16.7431, 8.7202], [-6.8155, -9.9937, 3.006], [-6.8155, -11.3912, 0.9752], [-0.0012, -15.3093, 2.9407], [0.0652, -16.8664, 0.9753], [-9.0956, -4.5751, 6.8647], [-0.0255, -16.7431, 4.9332], [-9.0958, -4.614, 10.7436], [-9.0945, -6.0714, 8.7909], [2.2717, -9.9578, 2.9288], [2.2719, -11.4307, 0.9752], [2.2717, -9.9374, 6.8427], [2.272, -11.4094, 4.8903], [-15.9028, -9.9932, 10.6476], [-6.8155, -0.7419, 8.7663], [-4.5351, -15.3097, 2.9097], [-4.5325, -16.7872, 0.9752], [-4.5424, -4.6138, 2.941], [-4.6094, -6.1706, 0.9753], [-2.3387, -20.7036, 2.9447], [6.7453, -11.4958, 0.9753], [-11.3592, -9.9492, 6.8269], [-11.3712, -11.4432, 4.8936], [-11.3827, -6.8331, 10.7168], [-11.3505, -14.5514, 8.7829], [-6.8155, -6.808, 6.8691], [-6.8155, -14.5616, 4.8485], [-6.8154, -6.8258, 10.7369], [-6.8154, -14.5026, 8.7215], [-4.5385, -1.4691, 6.8329], [-4.5233, -9.1944, 4.8598], [-13.6012, -12.2005, 10.7269], [-4.5537, -9.2082, 8.7653], [-4.5383, -12.1649, 6.8206], [-4.5539, -19.9039, 4.8881], [-4.5745, -12.193, 10.7149], [-13.6107, -9.1944, 8.7937], [-2.2954, -6.8332, 2.9367], [-2.2272, -14.599, 0.9752], [-2.2717, -6.8176, 6.8268], [-2.2632, -14.5514, 4.8705], [-11.3357, -17.529, 10.7168], [-2.2803, -14.5514, 8.7826], [-9.1172, -12.2005, 2.9266], [0.0127, -9.2221, 0.9752], [-9.0923, -12.1649, 6.8208], [0.0103, -9.2081, 4.8879], [-9.0559, -12.1932, 10.715], [-0.0202, -9.1943, 8.7937], [-6.8155, -6.6217, 3.2398], [2.2718, -3.8515, 0.9752], [0.0313, -12.1932, 2.9384], [-0.3085, -20.0277, 0.9754], [-0.005, -12.1649, 6.8327], [-9.1075, -9.1943, 4.8597], [-9.1172, -1.5048, 10.7269], [-9.0771, -9.2082, 8.7655], [2.2718, -6.8258, 2.9164], [2.272, -14.5984, 0.9753], [-6.8155, -17.5038, 6.7844], [-6.8154, -3.807, 4.9318], [-6.8155, -17.3171, 10.4138], [-6.8155, -3.8657, 8.8049], [-4.5139, -12.2005, 2.9265], [4.531, -9.2222, 0.9752], [4.5127, -12.193, 2.9386], [-4.236, -9.3325, 0.9753], [-2.2485, -17.5291, 2.9367], [-2.3167, -3.903, 0.9752], [-2.2718, -17.5133, 6.8268], [-2.2803, -3.8557, 4.8708], [2.2709, 2.5213, 0.9755]]}}}, {"form": 2, "energy, eV": {"r²SCAN": 1.37, "PBEsol": 1.3, "RPBE": 1.23}, "in r²SCAN": {"parts": [{"part": "Ca interstitial", "neighbours": {"Ca": "1 at 2.52, 2 at 2.75", "Si": "2 at 2.69, 4 at 3.05"}}], "other atoms far off any site, with that distance": [["Ca", 0.71]]}}, {"form": 3, "energy, eV": {"r²SCAN": 1.41, "PBEsol": 1.54, "RPBE": 1.2}, "in r²SCAN": {"parts": [{"part": "Ca interstitial", "neighbours": {"Si": "2 at 2.64, 2 at 3.19, 2 at 3.25", "Ca": "2 at 2.72"}}], "other atoms far off any site, with that distance": [["Si", 0.86], ["Si", 0.86], ["Ca", 0.74], ["Ca", 0.74]]}}], "hops, with energies likewise": [{"hop": 1, "from form": 1, "to form": 1, "moves": ["Ca goes 2.28 Å, from off the sites to Ca's site", "Ca goes 2.28 Å, from Ca's site to off the sites"], "saddle, eV": {"r²SCAN": 0.77, "PBEsol": 0.8, "RPBE": 0.64}, "r²SCAN Vineyard prefactor from form 1, THz": 2.0}, {"hop": 2, "from form": 1, "to form": 1, "moves": ["Ca goes 2.26 Å, from Ca's site to off the sites", "Ca goes 2.26 Å, from off the sites to Ca's site"], "saddle, eV": {"r²SCAN": 1.27, "PBEsol": 1.16, "RPBE": 1.07}, "r²SCAN Vineyard prefactor from form 1, THz": 23.0}, {"hop": 3, "from form": 1, "to form": 2, "moves": ["Ca goes 2.05 Å, from off the sites to Ca's site", "Ca goes 1.64 Å along about ⟨021⟩, from Ca's site to off the sites"], "saddle, eV": {"r²SCAN": 1.42, "PBEsol": 1.38, "RPBE": 1.27}}, {"hop": 4, "from form": 1, "to form": 1, "moves": ["Ca goes 3.01 Å along about ⟨10-1⟩"], "saddle, eV": {"r²SCAN": 1.47, "PBEsol": 1.44, "RPBE": 1.3}, "r²SCAN Vineyard prefactor from form 1, THz": 28.0}, {"hop": 5, "from form": 2, "to form": 1, "moves": ["Ca goes 2.29 Å, from Ca's site to off the sites", "Ca goes 1.73 Å along about ⟨1-20⟩, from off the sites to Ca's site"], "saddle, eV": {"r²SCAN": 1.44, "PBEsol": 1.39, "RPBE": 1.29}, "r²SCAN Vineyard prefactor from form 1, THz": 6.8}, {"hop": 6, "from form": 3, "to form": 1, "moves": ["Ca goes 1.95 Å, from Ca's site to off the sites", "Ca goes 1.77 Å along about ⟨11-2⟩, from off the sites to Ca's site"], "saddle, eV": {"r²SCAN": 1.44, "PBEsol": 1.58, "RPBE": 1.24}, "r²SCAN Vineyard prefactor from form 1, THz": 6.6}, {"hop": 7, "from form": 2, "to form": 1, "moves": ["Ca goes 2.49 Å along about ⟨010⟩"], "saddle, eV": {"r²SCAN": 1.66, "PBEsol": 1.49, "RPBE": 1.4}, "r²SCAN Vineyard prefactor from form 1, THz": 51.0}], "directions": {"along a": {"the hops in one period of r²SCAN's route, each in some orientation and sense": [1], "limiting hop": {"r²SCAN": 1, "PBEsol": 1, "RPBE": 1}, "migration barrier, eV": {"r²SCAN": 0.77, "PBEsol": 0.8, "RPBE": 0.64, "spread": "0.16 eV, or 22% of their mean size"}, "activation energy, with its formation, eV": {"r²SCAN": 4.62, "PBEsol": 4.29, "RPBE": 4.38, "spread": "0.33 eV, or 7% of their mean size"}, "r²SCAN migration volume": 8.8, "rates": {"r²SCAN unstable mode, i THz": 2.8, "r²SCAN Vineyard prefactor from form 1, in the fixed cell, THz": 2.0, "prefactor with thermal expansion, as used, THz": 9.6, "log10 of the passages over one such saddle each way, per second, over the number of defects in the lowest form": {"100 °C": {"r²SCAN": 2.6, "PBEsol": 2.2, "RPBE": 4.4, "spread": 2.2}, "300 °C": {"r²SCAN": 6.3, "PBEsol": 6.0, "RPBE": 7.4, "spread": 1.4}, "400 °C": {"r²SCAN": 7.3, "PBEsol": 7.0, "RPBE": 8.2, "spread": 1.2}}}, "log10 of the defect's own diffusion coefficient at 300 °C, in cm²/s": {"r²SCAN": -8.4, "PBEsol": -8.7, "RPBE": -7.3}, "limiting saddle, in r²SCAN": {"moving atoms": [{"element": "Ca", "off the straight line": 0.02, "neighbours": {"Si": "2 at 2.69, 1 at 2.94, 1 at 2.99", "Ca": "1 at 2.75, 2 at 3.03, 1 at 3.35"}, "Bader charge": 1.06, "Bader volume": 15.5}, {"element": "Ca", "off the straight line": 0.02, "neighbours": {"Si": "2 at 2.69, 1 at 2.94, 1 at 2.99", "Ca": "1 at 2.75, 2 at 3.03, 1 at 3.35"}, "Bader charge": 1.05, "Bader volume": 15.5}], "structure": {"elements, in order": "Si48Ca49", "positions": [[-11.2113, -10.0702, 10.6255], [-11.3332, -11.4883, 8.7377], [-6.812, -9.9512, 6.8036], [-6.8414, -11.4882, 4.9158], [-6.7815, -9.968, 10.713], [-6.8008, -11.4171, 8.757], [-4.5436, -4.5726, 6.868], [-4.5436, -6.035, 4.9217], [-4.5436, -4.5963, 10.7414], [-4.5437, -6.068, 8.7912], [-4.5436, -15.2683, 6.7854], [-4.5436, -16.7637, 4.8623], [-4.5436, -15.2498, 10.6905], [-4.5436, -16.7307, 8.7318], [-2.1241, -10.0703, 3.0278], [-2.1851, -11.4945, 0.9752], [-2.2752, -9.9512, 6.8035], [-2.246, -11.4883, 4.9157], [-2.3058, -9.968, 10.7129], [-2.2865, -11.4171, 8.757], [-0.0137, -4.6451, 2.9096], [-0.0704, -6.1672, 0.9753], [-9.0873, -15.2785, 6.8267], [0.0108, -6.0677, 4.9039], [-9.0736, -15.3408, 10.7438], [-9.0981, -16.7634, 8.7495], [-6.9632, -10.0702, 3.0279], [-6.9023, -11.4946, 0.9753], [0.0137, -15.3408, 2.9096], [0.0704, -16.8629, 0.9752], [-9.0873, -4.5827, 6.8268], [-0.0108, -16.7634, 4.9039], [-9.1009, -4.6451, 10.7439], [-9.0765, -6.0677, 8.7496], [2.3058, -9.9679, 2.9404], [2.315, -11.4386, 0.9752], [2.2752, -9.9512, 6.85], [2.2864, -11.4171, 4.8964], [-16.0505, -10.0703, 10.6256], [-6.8414, -0.7926, 8.7377], [-4.5436, -15.292, 2.912], [-4.5436, -16.7721, 0.9753], [-4.5436, -4.5541, 2.9629], [-4.5437, -6.072, 0.9752], [-2.3058, -20.6637, 2.9404], [6.7722, -11.4386, 0.9752], [-11.3625, -9.9512, 6.85], [-11.3737, -11.4171, 4.8965], [-11.3628, -6.7088, 10.5529], [-11.3583, -14.5635, 8.8018], [-6.8082, -6.8129, 6.8384], [-6.8163, -14.5634, 4.8516], [-6.8156, -6.8246, 10.7271], [-6.8047, -14.5253, 8.744], [-4.5437, -1.4769, 6.8417], [-4.5436, -9.2013, 4.8032], [-13.6309, -12.1007, 10.7898], [-4.5436, -9.2048, 8.7512], [-4.5436, -12.1726, 6.8117], [-4.5437, -19.9005, 4.9022], [-4.5436, -12.169, 10.7075], [-13.6309, -9.2013, 8.8502], [-2.2755, -6.7088, 3.1005], [-2.2593, -14.5634, 0.9752], [-2.2791, -6.8129, 6.8384], [-2.271, -14.5635, 4.8516], [-11.3589, -17.5203, 10.7271], [-2.2826, -14.5253, 8.744], [-9.1595, -12.2218, 2.936], [0.1342, -9.2638, 0.9752], [-9.0873, -12.1861, 6.8267], [0.0432, -9.2042, 4.9004], [-9.0151, -12.2218, 10.7175], [-0.0432, -9.2042, 8.7531], [-6.8117, -6.7088, 3.1006], [2.2593, -3.8677, 0.9753], [0.0722, -12.2218, 2.9359], [-0.1343, -19.9596, 0.9752], [0.0, -12.1861, 6.8267], [-9.1305, -9.2042, 4.9004], [-9.1595, -1.5261, 10.7175], [-9.0441, -9.2042, 8.7531], [2.2716, -6.8246, 2.9264], [2.3048, -14.5807, 0.9752], [-6.8082, -17.5086, 6.8151], [-6.8047, -3.8296, 4.9094], [-6.8117, -17.4045, 10.5529], [-6.8162, -3.8678, 8.8018], [-4.5436, -12.1007, 2.8637], [4.5436, -9.2071, 0.9752], [4.5436, -12.169, 2.9459], [-3.1682, -8.6748, 0.9752], [-2.2716, -17.5203, 2.9264], [-2.3048, -3.885, 0.9752], [-2.2791, -17.5086, 6.8151], [-2.2826, -3.8296, 4.9094], [3.1681, 2.0209, 0.9752]]}}}, "along b": {"the hops in one period of r²SCAN's route, each in some orientation and sense": [6, 4, 6], "limiting hop": {"PBEsol": 7, "RPBE": 5}, "migration barrier, eV": {"PBEsol": 1.49, "RPBE": 1.29}, "activation energy, with its formation, eV": {"PBEsol": 4.98, "RPBE": 5.03}, "r²SCAN migration volume": 16.7, "rates": {"r²SCAN unstable mode, i THz": 1.6, "r²SCAN Vineyard prefactor from form 1, in the fixed cell, THz": 6.6, "prefactor with thermal expansion, as used, THz": 130.0, "prefactor in a method with another limiting hop or lowest form, from r²SCAN's vibrations of those, with thermal expansion, as used, THz": {"PBEsol": 130.0, "RPBE": 27.0}, "log10 of the passages over one such saddle each way, per second, over the number of defects in the lowest form": {"100 °C": {"PBEsol": -6.0, "RPBE": -3.9}, "300 °C": {"PBEsol": 1.0, "RPBE": 2.1}, "400 °C": {"PBEsol": 2.9, "RPBE": 3.8}}}, "log10 of the defect's own diffusion coefficient at 300 °C, in cm²/s": {"PBEsol": -13.5, "RPBE": -11.6}, "limiting saddle, in r²SCAN": {"moving atoms": [{"element": "Ca", "off the straight line": 0.09, "neighbours": {"Ca": "1 at 2.62, 1 at 3.01, 1 at 3.31", "Si": "1 at 2.77, 1 at 2.81, 1 at 2.98, 1 at 3.20"}, "Bader charge": 1.11, "Bader volume": 15.7}, {"element": "Ca", "off the straight line": 0.1, "neighbours": {"Ca": "1 at 2.62, 1 at 2.87", "Si": "1 at 2.64, 1 at 2.68, 1 at 2.97, 1 at 3.24, 1 at 3.25"}, "Bader charge": 1.12, "Bader volume": 14.2}], "structure": {"elements, in order": "Si48Ca49", "positions": [[-11.6362, -11.9832, 8.3352], [-6.7098, -10.0405, 6.7313], [-6.806, -11.5197, 4.8453], [-6.9383, -9.9357, 10.7143], [-6.9506, -11.434, 8.782], [-4.5205, -4.6783, 6.7922], [-4.5174, -6.1014, 4.8099], [-4.524, -4.6251, 10.7228], [-4.5571, -6.1217, 8.7713], [-4.5239, -15.3229, 6.8385], [-4.5141, -16.7875, 4.8909], [-4.5428, -15.2819, 10.7213], [-4.5168, -16.7805, 8.7869], [-2.2926, -10.0042, 2.9586], [-2.2284, -11.3796, 0.9569], [-2.2748, -9.9784, 6.8345], [-2.2734, -11.4596, 4.9142], [-2.3081, -9.9615, 10.7274], [-2.3038, -11.4219, 8.7877], [0.013, -4.5808, 2.959], [0.0331, -5.9932, 0.9911], [-9.0533, -15.3981, 6.814], [0.0114, -6.1203, 4.846], [-9.0649, -15.454, 10.7429], [-9.0602, -16.8714, 8.7624], [-6.8715, -10.0035, 2.9651], [-6.814, -11.44, 0.9808], [-0.0035, -15.3011, 2.8976], [0.01, -16.845, 1.0044], [-9.0686, -4.5111, 6.7874], [0.0046, -16.7756, 4.9072], [-9.0602, -4.4899, 10.765], [-9.0621, -5.8643, 8.7764], [2.2653, -9.9167, 2.9247], [2.2794, -11.4048, 0.9906], [2.2812, -9.9498, 6.8253], [2.2275, -11.3939, 4.8446], [-15.9262, -9.9723, 10.739], [-6.8285, -0.7179, 8.7795], [-4.5201, -15.3201, 2.9373], [-4.5258, -16.7776, 0.983], [-4.5362, -4.5512, 2.9437], [-4.5434, -6.002, 1.0001], [-2.2754, -20.6299, 2.9029], [6.7986, -11.4106, 0.9718], [-11.3062, -10.0555, 6.8643], [-11.3737, -11.4064, 4.8425], [-11.6883, -9.4654, 11.2755], [-11.3021, -6.7334, 10.7429], [-11.3179, -14.7091, 8.7555], [-6.7222, -6.6802, 6.6743], [-6.7942, -14.5989, 4.8859], [-6.8017, -6.743, 10.7986], [-6.8162, -14.6007, 8.7628], [-4.7063, -1.5773, 6.6733], [-4.5157, -9.2432, 4.8688], [-13.5131, -12.1061, 10.7029], [-4.568, -9.224, 8.7666], [-4.5442, -12.2096, 6.8293], [-4.5139, -19.9115, 4.891], [-4.5929, -12.1724, 10.7289], [-13.5364, -9.269, 8.8255], [-2.2709, -6.8501, 2.8422], [-2.2701, -14.5846, 0.9649], [-2.266, -6.8591, 6.7965], [-2.2575, -14.5674, 4.8818], [-11.3636, -17.56, 10.7347], [-2.2747, -14.5199, 8.777], [-9.1188, -12.1839, 2.9165], [-0.0275, -9.1357, 1.0337], [-9.0964, -12.2709, 6.7632], [-0.0229, -9.2156, 4.8812], [-8.9125, -12.5696, 10.9576], [-0.0082, -9.2367, 8.7818], [-6.8362, -6.8145, 2.9551], [2.3114, -3.826, 0.9965], [-0.0196, -12.1629, 2.9372], [-0.0079, -19.9273, 0.9821], [-0.0002, -12.1505, 6.8298], [-9.0885, -9.238, 4.8874], [-9.1001, -1.4468, 10.7318], [-8.2874, -8.5441, 8.4492], [2.2886, -6.8122, 2.9251], [2.2921, -14.5978, 1.0086], [-6.7789, -17.5587, 6.8249], [-6.83, -3.8381, 4.8234], [-6.7743, -17.5535, 10.7313], [-6.7593, -3.8261, 8.7806], [-4.5163, -12.1897, 2.9172], [4.5213, -9.2013, 0.9707], [4.5449, -12.14, 2.9147], [-4.7449, -9.1112, 1.1751], [-2.2555, -17.5304, 2.9413], [-2.271, -3.8321, 0.9945], [-2.2221, -17.5496, 6.8865], [-2.2646, -3.8489, 4.9369], [-9.9147, -10.3325, 9.4681]]}}}, "along c": {"the hops in one period of r²SCAN's route, each in some orientation and sense": [2], "limiting hop": {"r²SCAN": 2, "PBEsol": 2, "RPBE": 2}, "migration barrier, eV": {"r²SCAN": 1.27, "PBEsol": 1.16, "RPBE": 1.07, "spread": "0.19 eV, or 16% of their mean size"}, "activation energy, with its formation, eV": {"r²SCAN": 5.12, "PBEsol": 4.65, "RPBE": 4.82, "spread": "0.47 eV, or 10% of their mean size"}, "r²SCAN migration volume": 4.0, "rates": {"r²SCAN unstable mode, i THz": 2.9, "r²SCAN Vineyard prefactor from form 1, in the fixed cell, THz": 23.0, "prefactor with thermal expansion, as used, THz": 47.0, "log10 of the passages over one such saddle each way, per second, over the number of defects in the lowest form": {"100 °C": {"r²SCAN": -3.4, "PBEsol": -2.0, "RPBE": -0.8, "spread": 2.6}, "300 °C": {"r²SCAN": 2.5, "PBEsol": 3.5, "RPBE": 4.2, "spread": 1.7}, "400 °C": {"r²SCAN": 4.2, "PBEsol": 5.0, "RPBE": 5.6, "spread": 1.4}}}, "log10 of the defect's own diffusion coefficient at 300 °C, in cm²/s": {"r²SCAN": -12.3, "PBEsol": -11.4, "RPBE": -10.6}, "limiting saddle, in r²SCAN": {"moving atoms": [{"element": "Ca", "off the straight line": 0.17, "neighbours": {"Ca": "1 at 2.60, 1 at 2.96, 2 at 3.19", "Si": "2 at 2.79, 1 at 2.96"}, "Bader charge": 1.09, "Bader volume": 15.0}, {"element": "Ca", "off the straight line": 0.17, "neighbours": {"Ca": "1 at 2.60, 1 at 2.96, 2 at 3.19", "Si": "2 at 2.79, 1 at 2.96"}, "Bader charge": 1.09, "Bader volume": 15.0}], "structure": {"elements, in order": "Si48Ca49", "positions": [[-11.3198, -9.9814, 10.7194], [-11.3591, -11.4376, 8.7771], [-6.8154, -9.8442, 6.7511], [-6.8154, -11.4005, 4.8714], [-6.8155, -9.9414, 10.7161], [-6.8155, -11.3652, 8.7321], [-4.5386, -4.5603, 6.8886], [-4.4363, -6.0997, 4.9965], [-4.5315, -4.5847, 10.7663], [-4.5197, -6.0377, 8.8272], [-4.5316, -15.2804, 6.7883], [-4.542, -16.7785, 4.8657], [-4.5385, -15.256, 10.666], [-4.5197, -16.7334, 8.7273], [-2.2033, -10.0199, 2.9257], [-2.2249, -11.4806, 0.9713], [-2.2326, -9.9814, 6.835], [-2.2248, -11.4806, 4.8802], [-2.3111, -9.9815, 10.7194], [-2.2718, -11.4377, 8.7772], [-0.0237, -4.618, 2.9258], [-0.0016, -6.0829, 0.9859], [-9.0994, -15.2805, 6.7882], [-0.0015, -6.0829, 4.8657], [-9.0923, -15.256, 10.666], [-9.1112, -16.7334, 8.7273], [-6.8155, -9.9844, 2.9257], [-6.8155, -11.4005, 0.98], [0.125, -15.4908, 2.9258], [-0.1073, -16.7953, 0.8551], [-9.0924, -4.5603, 6.8886], [-0.1071, -16.7953, 4.9965], [-9.0993, -4.5848, 10.7663], [-9.1112, -6.0377, 8.8272], [2.2718, -9.9797, 2.9257], [2.2718, -11.4438, 0.9595], [2.2718, -9.9414, 6.8383], [2.2718, -11.4438, 4.8919], [-15.9027, -9.8443, 10.8033], [-6.8155, -0.6695, 8.8222], [-4.52, -15.3137, 2.9258], [-4.5421, -16.7785, 0.9859], [-4.6689, -4.7953, 2.9258], [-4.4364, -6.0996, 0.855], [-2.3403, -20.7156, 2.9256], [6.7684, -11.4807, 0.9713], [-11.3983, -9.9814, 6.8349], [-11.4061, -11.4806, 4.88], [-11.3326, -6.834, 10.7007], [-11.3591, -14.527, 8.7772], [-6.8155, -6.7359, 7.1272], [-6.8154, -14.5552, 4.8557], [-6.8154, -6.8119, 10.7709], [-6.8155, -14.4967, 8.7202], [-4.5716, -1.474, 6.8549], [-4.3919, -9.3004, 4.8854], [-13.6265, -12.1675, 10.736], [-4.5381, -9.206, 8.7586], [-4.5392, -12.1675, 6.8184], [-4.5604, -19.9228, 4.8754], [-4.5716, -12.1698, 10.6994], [-13.6254, -9.206, 8.7957], [-2.2883, -6.8567, 2.9258], [-2.2317, -14.5832, 0.9791], [-2.2453, -6.8341, 6.8538], [-2.2317, -14.5832, 4.8724], [-11.3855, -17.5297, 10.7007], [-2.2718, -14.527, 8.7773], [-9.1237, -12.2156, 2.9257], [0.0167, -9.2271, 0.976], [-9.0917, -12.1675, 6.8183], [0.0167, -9.2271, 4.8754], [-9.0594, -12.1697, 10.6994], [-0.0055, -9.206, 8.7957], [-6.8152, -7.3269, 4.2243], [2.2718, -3.8595, 0.9958], [0.0448, -12.2253, 2.9257], [-0.1517, -19.9961, 0.966], [0.0279, -12.1697, 6.855], [-9.2389, -9.3004, 4.8854], [-9.0917, -1.4718, 10.736], [-9.0928, -9.206, 8.7586], [2.2718, -6.8361, 2.9258], [2.2718, -14.5935, 0.9639], [-6.8155, -17.5076, 6.7836], [-6.8155, -3.8978, 4.8876], [-6.8154, -17.4316, 10.4272], [-6.8155, -3.8011, 8.8343], [-4.5072, -12.2156, 2.9257], [4.5269, -9.2271, 0.976], [4.4988, -12.2253, 2.9257], [-4.392, -9.3004, 0.9661], [-2.2554, -17.5523, 2.9258], [-2.312, -3.8875, 0.9791], [-2.2983, -17.5297, 6.8538], [-2.312, -3.8875, 4.8724], [2.2718, 3.3687, 1.6271]]}}}}, "for reference, copper's vacancy, calculated alike": {"migration barrier, eV": {"r²SCAN": 0.81, "PBEsol": 0.82, "RPBE": 0.69}, "activation energy, with its formation, eV": {"r²SCAN": 1.96, "PBEsol": 2.07, "RPBE": 1.68}}, "doubts": ["Some of these results are doubtful; see the notes after them."], "notes_on_the_results": {"doubts": ["The potential's search left paths untried or unsettled that might be lower.", "Among the single defects, which set the chemical potentials: The search found other magnetic states, lower by up to 0.09 eV in r²SCAN. Their energies are used, but their structures weren't relaxed again. r²SCAN tends to overstate metals' magnetism."]}, "run_times": ["r²SCAN relaxation of the crystal, and its stresses in each functional, in our DFT code (4 atoms): 93 s on 16 vCPUs (AMD EPYC).", "r²SCAN relaxation in our DFT code, 4 runs (96 to 97 atoms): 14 to 57 s each on 16 vCPUs (AMD EPYC, Intel Xeon).", "r²SCAN single point, with a search for lower electronic states, in our DFT code, 2 runs (96 to 97 atoms): 173 to 550 s each on 16 vCPUs (AMD EPYC).", "PBEsol single point, with a search for lower electronic states, in our DFT code, 2 runs (96 to 97 atoms): 114 to 155 s each on 16 vCPUs (AMD EPYC).", "RPBE single point, with a search for lower electronic states, in our DFT code (96 atoms): 136 s on 16 vCPUs (AMD EPYC).", "r²SCAN vibrations in our DFT code, 6 runs (96 to 97 atoms): 13 to 413 s each on one H200.", "search for forms and paths on a learned potential (97 atoms): 5,487 s on 16 vCPUs (AMD EPYC).", "r²SCAN single points on proposed structures in our DFT code, 4 runs (97 atoms): 107 to 210 s each on 16 vCPUs (AMD EPYC).", "r²SCAN relaxation in our DFT code, 4 runs (97 atoms): 8 to 13 s each on one H200.", "r²SCAN climbing-image elastic band in our DFT code, 10 runs (97 atoms): 15 to 43 s each on one H200.", "RPBE single point, with a search for lower electronic states, in our DFT code, 10 runs (97 atoms): 12 to 25 s each on one H200.", "r²SCAN single point, with a search for lower electronic states, in our DFT code, 9 runs (97 atoms): 19 to 38 s each on one H200.", "PBEsol single point, with a search for lower electronic states, in our DFT code, 9 runs (97 atoms): 10 to 19 s each on one H200."]}